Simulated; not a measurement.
{"formula": "Y3TaO7", "space_group": "P-1", "property": "elastic stiffness", "method": {"name": "r²SCAN, from the stresses under strains of about 1% with the atoms relaxed, at 0 K", "program": "dft", "known_error": "In our tests of r²SCAN on semiconductors and insulators without moments, the bulk modulus was typically 6% from the measured one (167 crystals), and the shear modulus 4%, mostly too high (57)."}, "notes": ["The constants are the independent ones, in Voigt's notation, with x along a and y in the plane of a and b.", "The first three moduli are a polycrystal's, as Hill's means of Reuss's and Voigt's bounds, and they give the sound speeds and the Debye temperature. The hydrostatic bulk modulus is a single crystal's, in the limit of zero pressure. The minimum conductivity is Cahill's estimate of what vibrations alone would carry in the same solid fully disordered, at high temperature, and isn't the crystal's.", "An elastically stable crystal can still have unstable vibrations.", "The values leave out spin–orbit coupling.", "The remaining notes are on the crystal's structure and ground state.", "In a wide-gap oxide of Ti, V, Nb, Ta, Mo or W, the gap in r²SCAN is typically 0 to 15% below the measured edge of absorption, by our tests."], "structure": {"cell": {"a": 6.335, "b": 6.447, "c": 7.539, "alpha": 73.19, "beta": 89.79, "gamma": 82.39}, "sites": [["Y", "2i", 0.2633, 0.4634, 0.3838], ["Y", "2i", 0.2643, 0.4576, 0.8904], ["Y", "2i", 0.4555, 0.9927, 0.75], ["Ta", "1a", 0, 0, 0], ["Ta", "1b", 0, 0, 0.5], ["O", "2i", 0.0751, 0.6689, 0.1045], ["O", "2i", 0.079, 0.6768, 0.5542], ["O", "2i", 0.0863, 0.9599, 0.7607], ["O", "2i", 0.2906, 0.068, 0.0174], ["O", "2i", 0.2911, 0.0704, 0.4492], ["O", "2i", 0.443, 0.3474, 0.6647], ["O", "2i", 0.4602, 0.3612, 0.1595]], "relaxed_in": "r²SCAN", "starting_structure": "a guess, made by putting other elements into another crystal's structure, and relaxing or resizing it with learned potentials"}, "values": {"bulk_modulus_GPa": 166, "shear_modulus_GPa": 88.0, "young_modulus_GPa": 224, "poisson_ratio": 0.27, "elastically_stable": true, "elastic_constants_GPa": {"C11": 300, "C12": 113, "C13": 120, "C22": 256, "C23": 96.8, "C33": 306, "C44": 83.5, "C55": 95.5, "C66": 91.9, "C14": 5.4, "C15": -3.5, "C16": 2.0, "C24": 3.5, "C25": -0.8, "C26": 22.0, "C34": 23.6, "C35": -15.8, "C36": 11.5, "C45": 11.8, "C46": 0.1, "C56": 4.3}, "density_g_per_cm3": 6.37, "hydrostatic_bulk_modulus_GPa": 163, "bulk_modulus_bounds_GPa": [163, 169], "shear_modulus_bounds_GPa": [86.4, 89.6], "universal_anisotropy_index": 0.22, "bulk_over_shear_modulus": 1.89, "young_moduli_along_x_y_z_GPa": [227, 198, 237], "linear_compressibilities_along_x_y_z_per_TPa": [1.62, 2.54, 1.96], "longitudinal_sound_speed_km_per_s": 6.67, "transverse_sound_speed_km_per_s": 3.72, "mean_sound_speed_km_per_s": 4.14, "debye_temperature_K": 521, "minimum_lattice_thermal_conductivity_W_per_m_K": 1.4}, "ground_state": {"method": "r²SCAN", "program": "dft", "energy_above_hull_meV_per_atom": 0, "magnetic_order": "none"}, "run_times": {"this_property": ["r²SCAN relaxation in a fixed cell for the elastic constants, 13 runs (22 atoms, 72 k-points): from 16 s (3 steps) to 28 s (4 steps) on 16 vCPUs (AMD EPYC), summing to 5.1 min."]}}